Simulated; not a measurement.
{"property": "how strain changes a point defect's energies", "host": "wurtzite GaN", "formula": "GaN", "defect": "Ca on a site of Ga paired with Fe on a site of Ga", "symbol": "Ca_Ga–Fe_Ga", "method": "Plane-wave PAW DFT, in a supercell of 300 sites with one k-point at Γ, Gaussian smearing of 0.01 eV and no symmetry, at 0 K and without vibrations, dispersion or spin–orbit coupling. Each charge starts from its own lowest site, structure and spin, which a search of many sites, rebonded shapes and random moves had found in r²SCAN and HSE06, without strain and with an older build. HSE06 relaxed the atoms to 0.005 eV/Å without strain, and to 0.01 at each strain of the series. DD-r²SCAN, r²SCAN and HSEsol each moved the atoms again, without strain. Each method has its own lattice and elastic constants, and its cutoff's middle is 510 eV in HSE06, 570 eV in DD-r²SCAN, 570 eV in r²SCAN and 570 eV in HSEsol. DD-r²SCAN is a dielectric-dependent global hybrid on r²SCAN, whose 18.4% of exact exchange is the inverse of r²SCAN's optical permittivity. G₀W₀ gives only the slope of the host's gap, on r²SCAN's orbitals and lattice and among 6×6×2 k-points, and warned that its gap or screening isn't converged. Each relaxed cell was searched for lower electronic states, with an open shell's net spin held. A strained one starts from the unstrained structure and magnetic order, so another form may come lower under strain. Dipoles come from the stress less the perfect supercell's, averaged over the defect's own symmetry. Charged formation energies have Kumagai and Oba's correction, with r²SCAN's static permittivity and its slope in the strain. Their dipoles take the band edge's own slope, in place of the program's estimated offset.", "known_error": "Against measurements, and as a share of their mean size, HSE06 missed the volumes of 12 dopants in Si, Ge, GaAs and diamond by 20% on average, the pressure shifts of 16 levels in Si, Ge, GaAs and InP by 19%, and the traceless dipoles of 6 defects in Si and diamond by 26%, with every clear sign right. Most of those levels' shifts are largely the band's own. No other host was checked, and so no oxide or nitride.", "definitions": "Strain and stress are positive in tension. The conventional cell's a lies along x and its b in the plane of x and y, and tensors are listed as xx, yy, zz, yz, xz and xy. The elastic dipole is minus the formation energy's slope in the strain, with the atoms' chemical potentials fixed. The relaxation volume is that energy's slope in the pressure, where 1 Å³ is 6.24 meV/GPa. It's the crystal's change of volume at a fixed number of sites. An atom's listed neighbours are only its nearest, and may leave out bonds that are over about a tenth longer. A charged defect's values depend on where its electrons go, and have the Fermi level tied to the valence band's top unless they name the conduction band. Where a strain splits either edge, dipoles and slopes take its mean, while the series takes the highest valence state and the lowest conduction one. Under biaxial strain the crystal is a film on the named plane with a free face, and under uniaxial stress a bar along the named direction with free sides, both by linear elasticity. Slopes are for the printed orientation under each equivalent plane or direction. The series takes at each sign the one that lowers the energy most, as if the defect could turn. Each charge is oriented and turned by itself, so the difference of two charges' printed slopes needn't be a level's. The values hold only for the printed form and its copies under the host's symmetry. Any form on an unlike site or along an unlike bond (basal instead of along c, or the reverse) wasn't strained, though it can lie close in energy and have slopes of the other sign.", "notes": ["r²SCAN has no value for the charge +1, since a carrier spread over the supercell."], "host_crystal": {"space_group": "P6_3mc", "a_b_c_Å": {"HSE06": [3.185, 3.185, 5.178], "DD-r²SCAN": [3.171, 3.171, 5.157], "r²SCAN": [3.184, 3.184, 5.184], "HSEsol": [3.162, 3.162, 5.143]}, "volume_per_atom_Å3": {"HSE06": 11.37, "DD-r²SCAN": 11.23, "r²SCAN": 11.38, "HSEsol": 11.13}, "bulk_modulus_GPa": {"HSE06": 199, "DD-r²SCAN": 209, "r²SCAN": 196, "HSEsol": 210}, "elastic_constants_in_HSE06_GPa": {"C11": 368, "C12": 134, "C13": 96, "C33": 402, "C44": 101, "C66": 117}, "band_gap_eV": {"HSE06": 3.22, "DD-r²SCAN": 3.81, "r²SCAN": 2.37, "HSEsol": 3.33}, "gap_under_pressure_meV_per_GPa": {"HSE06": 38.6, "DD-r²SCAN": 37.6, "r²SCAN": 35.7, "HSEsol": 36.7, "G₀W₀": 46.2}, "dipole_to_add_per_unit_charge_for_the_conduction_band_in_HSE06_eV": [5.9, 5.9, 11.2, 0.0, 0.0, 0.0]}, "states": [{"charge": 1, "net_spin_μB": 5, "structure_in_HSE06": {"point_group_within_0.04_Å": "m", "in_words": "One Fe has 4 N at 1.82 to 1.94 Å, and lies on a site of Ga, which in the perfect crystal has 4 neighbours at a mean 1.95 Å. One Ca has 4 N at 2.19 to 2.30 Å, and lies on a site of Ga, which in the perfect crystal has 4 neighbours at a mean 1.95 Å. The host's other largest moves are N by 0.40 Å and N by 0.37 Å. The largest moments, in μB, are 3.57 on Fe, 0.66 on N and 0.11 on N.", "nearest_atoms_Å": ["Fe -0.78 -0.45 -1.32", "Ca 0.78 0.45 1.32", "N -1.04 -0.60 0.48", "N -2.33 0.51 -1.90", "N -0.72 -2.28 -1.90", "N 0.82 0.48 -1.89", "N 2.61 -0.53 0.61", "N 0.85 2.53 0.61", "N 0.86 0.49 3.62"]}, "Bader_charges_and_volumes_in_HSE06": "Fe +1.59 e and 9.1 Å³; Ca +1.47 e and 11.8 Å³; the perfect host's Ga +1.69 e and 9.1 Å³; the perfect host's N -1.69 e and 13.7 Å³", "elastic_dipole_eV": {"HSE06": [16.6, 17.2, 8.4, -0.3, -0.4, -0.5], "DD-r²SCAN": [17.8, 18.2, 9.4, -0.2, -0.3, -0.4], "HSEsol": [16.5, 17.2, 8.4, -0.3, -0.5, -0.6]}, "relaxation_volume_Å3": {"HSE06": 11.3, "DD-r²SCAN": 11.6, "HSEsol": 10.7}, "relaxation_volume_with_the_Fermi_level_at_the_conduction_band_Å3": {"HSE06": 17.5, "DD-r²SCAN": 17.6, "HSEsol": 16.6}, "slopes_of_the_formation_energy": {"meV_per_%_of_biaxial_strain": {"(0 0 1)": {"HSE06": -298, "DD-r²SCAN": -314, "HSEsol": -295}}, "meV_per_%_of_strain_under_uniaxial_stress": {"[1 0 0], [1 1 0]": {"HSE06": -97, "DD-r²SCAN": -103, "HSEsol": -95}, "[0 1 0]": {"HSE06": -109, "DD-r²SCAN": -112, "HSEsol": -108}}}}, {"charge": 0, "net_spin_μB": 4, "structure_in_HSE06": {"point_group_within_0.04_Å": "m", "in_words": "One Fe has 4 N at 1.82 to 1.94 Å, and lies on a site of Ga, which in the perfect crystal has 4 neighbours at a mean 1.95 Å. One Ca has 4 N at 2.21 to 2.27 Å, 1 Fe at 3.14 Å and 2 Ga at 3.18 Å, and lies on a site of Ga, which in the perfect crystal has 4 neighbours at a mean 1.95 Å. The host's other largest moves are N by 0.42 Å. The largest moments, in μB, are 3.60 on Fe, 0.12 on N, -0.10 on N and 0.10 on N.", "nearest_atoms_Å": ["Fe -0.79 -0.46 -1.28", "Ca 0.79 0.46 1.28", "N -1.06 -0.61 0.52", "N -2.35 0.51 -1.86", "N -0.73 -2.29 -1.86", "N 0.82 0.47 -1.83", "N 2.65 -0.55 0.64", "N 0.85 2.57 0.64", "N 0.84 0.49 3.52", "Ga 2.49 -0.47 -1.25", "Ga 0.84 2.39 -1.25"]}, "Bader_charges_and_volumes_in_HSE06": "Fe +1.59 e and 9.1 Å³; Ca +1.46 e and 11.6 Å³", "elastic_dipole_eV": {"HSE06": [14.8, 15.1, 9.3, -0.3, -0.5, -0.2], "DD-r²SCAN": [16.1, 16.1, 10.6, -0.2, -0.3, 0.0], "r²SCAN": [13.7, 14.3, 9.3, -0.4, -0.7, -0.6], "HSEsol": [14.7, 15.0, 9.2, -0.3, -0.5, -0.3]}, "relaxation_volume_Å3": {"HSE06": 10.5, "DD-r²SCAN": 10.9, "r²SCAN": 10.1, "HSEsol": 9.9}, "slopes_of_the_formation_energy": {"meV_per_%_of_biaxial_strain": {"(0 0 1)": {"HSE06": -253, "DD-r²SCAN": -271, "r²SCAN": -236, "HSEsol": -251}}, "meV_per_%_of_strain_under_uniaxial_stress": {"[1 0 0], [1 1 0]": {"HSE06": -84, "DD-r²SCAN": -91, "r²SCAN": -75, "HSEsol": -82}, "[0 1 0]": {"HSE06": -90, "DD-r²SCAN": -91, "r²SCAN": -89, "HSEsol": -89}}}}, {"charge": -1, "net_spin_μB": 5, "structure_in_HSE06": {"point_group_within_0.04_Å": "m", "in_words": "One Fe has 4 N at 1.89 to 2.00 Å, and lies on a site of Ga, which in the perfect crystal has 4 neighbours at a mean 1.95 Å. One Ca has 4 N at 2.21 to 2.25 Å, 1 Fe at 3.17 Å and 2 Ga at 3.17 Å, and lies on a site of Ga, which in the perfect crystal has 4 neighbours at a mean 1.95 Å. The host's other largest moves are N by 0.32 Å. The largest moments, in μB, are 4.01 on Fe, 0.22 on N, 0.15 on N and 0.15 on N.", "nearest_atoms_Å": ["Fe -0.81 0.47 -1.28", "Ca 0.81 -0.47 1.28", "N -1.02 0.59 0.60", "N -0.77 2.33 -1.91", "N -2.41 -0.50 -1.91", "N 0.85 -0.49 -1.83", "N 0.83 -2.59 0.63", "N 2.65 0.57 0.63", "N 0.83 -0.48 3.52", "Ga 0.83 -2.37 -1.26", "Ga 2.47 0.47 -1.26"]}, "Bader_charges_and_volumes_in_HSE06": "Fe +1.58 e and 9.5 Å³; Ca +1.46 e and 11.5 Å³", "elastic_dipole_eV": {"HSE06": [15.8, 15.6, 13.4, 0.0, -0.1, -0.2], "DD-r²SCAN": [16.7, 16.5, 14.2, 0.0, -0.1, -0.2], "r²SCAN": [15.2, 14.9, 12.9, 0.0, -0.1, -0.3], "HSEsol": [16.0, 15.7, 13.6, 0.0, 0.0, -0.2]}, "relaxation_volume_Å3": {"HSE06": 12.0, "DD-r²SCAN": 12.1, "r²SCAN": 11.7, "HSEsol": 11.5}, "relaxation_volume_with_the_Fermi_level_at_the_conduction_band_Å3": {"HSE06": 5.8, "DD-r²SCAN": 6.1, "r²SCAN": 6.0, "HSEsol": 5.6}, "slopes_of_the_formation_energy": {"meV_per_%_of_biaxial_strain": {"(0 0 1)": {"HSE06": -250, "DD-r²SCAN": -264, "r²SCAN": -240, "HSEsol": -250}}, "meV_per_%_of_strain_under_uniaxial_stress": {"[1 0 0], [0 1 0]": {"HSE06": -86, "DD-r²SCAN": -90, "r²SCAN": -83, "HSEsol": -86}, "[1 1 0]": {"HSE06": -81, "DD-r²SCAN": -85, "r²SCAN": -77, "HSEsol": -80}}}}], "levels": [{"transition": "(+1/0)", "above_the_valence_band_eV": {"HSE06": 0.08, "DD-r²SCAN": 0.34, "HSEsol": 0.02}, "growth_of_its_distance_from_the_valence_band_meV_per_GPa": {"HSE06": -5, "DD-r²SCAN": -4, "HSEsol": -5}, "growth_of_its_distance_from_the_conduction_band_meV_per_GPa": {"HSE06": 44, "DD-r²SCAN": 42, "HSEsol": 42}}, {"transition": "(0/-1)", "above_the_valence_band_eV": {"HSE06": 0.78, "DD-r²SCAN": 0.96, "r²SCAN": 0.74, "HSEsol": 0.82}, "growth_of_its_distance_from_the_valence_band_meV_per_GPa": {"HSE06": 10, "DD-r²SCAN": 7, "r²SCAN": 10, "HSEsol": 10}, "growth_of_its_distance_from_the_conduction_band_meV_per_GPa": {"HSE06": 29, "DD-r²SCAN": 30, "r²SCAN": 26, "HSEsol": 27}}], "agreement_of_the_methods": "Each of the defect's volumes and slopes has 3 to 4 methods. Of the 18 that aren't close to zero, they agree on every sign, and their range is a median 8% of the largest size. They agree on the order of the charges' volumes.", "series_in_HSE06": {"hydrostatic_pressure": {"volume_change_%": [-1.5, 0.0, 1.5], "pressure_GPa": [3.09, 0.0, -2.88], "band_gap_eV": [3.341, 3.225, 3.11], "charge_+1": {"change_in_formation_energy_meV": [211, 0, -209], "the_same_at_the_conduction_band_meV": [327, 0, -324], "mean_distance_from_Fe_to_its_4_nearest_N_Å": [1.889, 1.9, 1.91], "mean_distance_from_Ca_to_its_4_nearest_N_Å": [2.226, 2.239, 2.251]}, "charge_0": {"change_in_formation_energy_meV": [196, 0, -195], "mean_distance_from_Fe_to_its_4_nearest_N_Å": [1.891, 1.902, 1.914], "mean_distance_from_Ca_to_its_4_nearest_N_Å": [2.219, 2.231, 2.242]}, "charge_-1": {"change_in_formation_energy_meV": [226, 0, -223], "mean_distance_from_Fe_to_its_4_nearest_N_Å": [1.949, 1.958, 1.968], "mean_distance_from_Ca_to_its_4_nearest_N_Å": [2.213, 2.225, 2.237]}, "(+1/0)_above_the_valence_band_eV": [0.065, 0.079, 0.094], "(0/-1)_above_the_valence_band_eV": [0.808, 0.778, 0.75]}, "biaxial_strain_on_(0 0 1)": {"strain_%": [-2.0, -1.0, 0.0, 1.0, 2.0], "stress_GPa": [-9.77, -4.71, 0.0, 4.37, 8.4], "volume_change_per_unit_strain": 1.52, "band_gap_eV": [3.321, 3.282, 3.225, 3.094, 2.944], "rise_of_the_valence_top_beyond_its_mean_slope_meV": [15, 4, 0, 62, 137], "charge_+1": {"change_in_formation_energy_meV": [527, 281, 0, -253, -524], "the_same_at_the_conduction_band_meV": [623, 338, 0, -384, -805], "mean_distance_from_Fe_to_its_4_nearest_N_Å": [1.878, 1.889, 1.9, 1.911, 1.923], "mean_distance_from_Ca_to_its_4_nearest_N_Å": [2.213, 2.226, 2.239, 2.253, 2.269]}, "charge_0": {"change_in_formation_energy_meV": [452, 240, 0, -265, -549], "mean_distance_from_Fe_to_its_4_nearest_N_Å": [1.88, 1.891, 1.902, 1.914, 1.926], "mean_distance_from_Ca_to_its_4_nearest_N_Å": [2.203, 2.217, 2.231, 2.246, 2.261]}, "charge_-1": {"change_in_formation_energy_meV": [460, 240, 0, -316, -653], "mean_distance_from_Fe_to_its_4_nearest_N_Å": [1.936, 1.947, 1.958, 1.97, 1.982], "mean_distance_from_Ca_to_its_4_nearest_N_Å": [2.198, 2.211, 2.225, 2.24, 2.254]}, "(+1/0)_above_the_valence_band_eV": [0.004, 0.039, 0.079, 0.068, 0.055], "(0/-1)_above_the_valence_band_eV": [0.787, 0.779, 0.778, 0.727, 0.674]}, "uniaxial_stress_along_[1 0 0]_unless_another_is_named": {"strain_%": [-1.0, 0.0, 1.0], "stress_GPa": [-3.15, 0.0, 3.02], "volume_change_per_unit_strain": 0.52, "band_gap_eV": [3.206, 3.225, 3.166], "rise_of_the_valence_top_beyond_its_mean_slope_meV": [39, 0, 36], "charge_+1": {"direction": ["[1 0 0]", null, "[0 1 0]"], "change_in_formation_energy_meV": [127, 0, -78], "the_same_at_the_conduction_band_meV": [108, 0, -137], "mean_distance_from_Fe_to_its_4_nearest_N_Å": [1.896, 1.9, 1.903], "mean_distance_from_Ca_to_its_4_nearest_N_Å": [2.234, 2.239, 2.243]}, "charge_0": {"direction": ["[1 0 0]", null, "[0 1 0]"], "change_in_formation_energy_meV": [78, 0, -94], "mean_distance_from_Fe_to_its_4_nearest_N_Å": [1.898, 1.902, 1.906], "mean_distance_from_Ca_to_its_4_nearest_N_Å": [2.226, 2.231, 2.235]}, "charge_-1": {"direction": ["[1 1 0]", null, "[1 0 0]"], "change_in_formation_energy_meV": [38, 0, -126], "mean_distance_from_Fe_to_its_4_nearest_N_Å": [1.954, 1.958, 1.962], "mean_distance_from_Ca_to_its_4_nearest_N_Å": [2.221, 2.225, 2.23]}, "(+1/0)_above_the_valence_band_eV": [0.03, 0.079, 0.063], "(0/-1)_above_the_valence_band_eV": [0.739, 0.778, 0.747]}}, "run_times": ["HSE06 relaxation and search for lower states of the perfect supercell, in the DFT code (300 atoms): 44 s on one H100.", "HSE06 relaxation and search for lower states, in the DFT code, 3 runs (300 atoms): 45 to 69 s each on one H100.", "HSE06 relaxations and searches for lower states under strain of the perfect supercell, in the DFT code, 5 runs (300 atoms): 83 to 145 s each on one H200.", "HSE06 relaxations and searches for lower states under strain, in the DFT code, 3 runs (300 atoms): 324 to 446 s each on one H100.", "DD-r²SCAN relaxation and search for lower states of the perfect supercell, in the DFT code (300 atoms): 58 s on one H200.", "DD-r²SCAN relaxation and search for lower states, in the DFT code, 3 runs (300 atoms): 60 to 140 s each on one H100.", "r²SCAN relaxation and search for lower states of the perfect supercell, in the DFT code (300 atoms): 103 s on 32 vCPUs (AMD EPYC).", "r²SCAN relaxation and search for lower states, in the DFT code, 3 runs (300 atoms): 245 to 441 s each on 32 vCPUs (AMD EPYC 9755).", "HSEsol relaxation and search for lower states of the perfect supercell, in the DFT code (300 atoms): 53 s on one H200.", "HSEsol relaxation and search for lower states, in the DFT code, 3 runs (300 atoms): 58 to 98 s each on one H100."]}